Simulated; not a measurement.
{"material": "Cmcm YSi(111) on F-43m InSb(110)", "family": "metals on semiconductors and insulators", "design": {"substrate": "InSb", "film": "YSi", "fit": 1}, "method": "One abrupt interface between two stoichiometric slabs in vacuum, at 0 K, with the film strained to the substrate. Indices are on the axes of each space group's standard setting. Each crystal was relaxed beforehand in r²SCAN+rVV10 in VASP. The learned potential PET-MAD ranked its faces and endings, and with D3 chose the arrangement, and but for magnetic metals and some other magnets set the film's thinning and inner displacements and each slab's far face, which DFT holds as they are. r²SCAN+rVV10 in our DFT code (PAW, 480 eV, dipole correction) relaxed up to 6 Å on each side of the interface, and the same atoms of each slab alone, for up to three pairs of endings. The values are those of the pair with the highest work of separation less the cost of its two cuts, which is the potential's less what the bare slabs gain in DFT. Band edges are those of the unstrained bulk crystals in HSE06, plus any spin–orbit shift from r²SCAN in VASP, lined up by the atoms' potentials in each slab's middle, and followed to the interface along any field there.", "check_against_measurements": {"summary": "The barriers were compared with published measurements on 249 pairs, whatever face was measured and with a pair's two barriers related by its measured gap, and were 0.45 eV off for electrons and 0.53 for holes (root mean square), with the largest misses on wide gaps. Their differences between two substrates under one metal beat predicting none, though for electrons only narrowly without the gaps of over 5 eV, but those between two metals on one substrate didn't: they were 0.44 eV off against 0.38, though 70% of those measured at 0.2 eV or more had the right sign. The works were compared with those of 62 pairs, mostly from liquid drops on ceramics or glass and then raised by 28% (the median by which the solid metals' calculated surface energies exceed their liquids' measured surface tensions), and were 0.76 J/m² too high on average, most of all on nitrides, SiC and diamond, and their differences were worse than predicting none (1.04 against 0.54 J/m²). The dipole is unchecked. Where two metals' barriers were calculated to differ by 0.65 eV or more, the measured difference was typically a third of that, so a ranking of metals is the calculation's, and may not hold in real contacts. The 25 electron barriers that were calculated at 0.6 eV or less, with 1.5 eV or more for holes, were 0.5 eV too low on average. About a fifth of the library was added after this comparison: most of its magnets, ordered alloys and semimetals, every crystal of over 24 atoms, and those with Pr, Nd or a noble gas. Eleven electron barriers with those metals, seven of them Cr's, were then 0.77 eV off, or 0.43 without Cr on BN, which was 2.2 eV too low. Three more were stopped unfinished.", "properties": {"electron barrier": {"bar": "missed, with an error in a change of substrate of 0.63 eV, against a bar of 0.40 and 1.31 for predicting no change", "least_change_taken_as_resolved": "0.65 eV"}, "hole barrier": {"bar": "missed, with an error in a change of substrate of 0.80 eV, against a bar of 0.40 and 1.71 for predicting no change", "least_change_taken_as_resolved": "0.8 eV"}}, "failed": {"a barrier's change between two metals on one substrate": "an error of 0.44 eV, against a bar of 0.40 and 0.38 for predicting no change", "work of separation": "an error in a change of 1.04 J/m², against a bar of 0.45 and 0.54 for predicting no change"}}, "known_limit": "Against measurements of liquid metals on crystals with a gap, this method's works of separation did worse than predicting no change. They are those of ideal, clean faces, and can be many times the measured ones, above all on diamond, SiC and nitrides. Our DFT code often warns that a k-mesh, which is shifted off Γ, lacks the crystal's symmetry. For 107 bulk crystals with that warning, the HSE06 gaps were within 0.1 eV of VASP's. Its effect on the slabs is untested.", "warnings": ["Nothing tests how far the two crystals would react in time, or whether this interface could be grown. Other faces, endings or oxygen contents can give very different values."], "caution": "Some of these results are doubtful; see the notes after them.", "substrate": {"formula": "InSb", "space_group": "F-43m", "lattice_lengths_A": [6.528, 6.528, 6.528], "face": "(110)", "cells_in_the_ending": 1, "outer_planes_before_relaxing": "InSb, InSb at 2.3 Å", "on_the_relaxed_bare_face": "each element's outermost atom lies at a depth of 0.0 Å for Sb and 0.8 Å for In", "hse06_gap_eV": 0.09, "r2scan_rvv10_gap_without_spin_orbit_coupling_eV": 0.09, "spin_orbit_coupling_included": true, "bare_ionisation_energy_eV": 4.59, "bare_electron_affinity_eV": 4.5}, "film": {"formula": "YSi", "space_group": "Cmcm", "lattice_lengths_A": [4.276, 10.526, 3.837], "face": "(111)", "cells_in_the_ending": 1, "outer_planes_before_relaxing": "YSi, YSi at 0.9 Å, YSi at 2.8 Å", "on_the_relaxed_bare_face": "each element's outermost atom lies at a depth of 0.0 Å for Si and 0.2 Å for Y", "note": "The lattice lengths are the unstrained crystal's, and the bare levels the strained film's.", "bare_work_function_eV": 3.65}, "fit": "2 cells of YSi(111) on 2 of InSb(110), with [11-2] along [001], in 60.3 Å² and 80 atoms; the film is strained by +1.1% and −4.8% in the plane and +0.7% along its normal", "values": {"electron_barrier_eV": -0.26, "hole_barrier_eV": 0.34, "work_of_separation_J_per_m2": 1.11, "shortest_distance_across_A": 2.66, "interface_dipole_eV": -0.59}, "standard_errors": {"electron_barrier_eV": 0.26, "hole_barrier_eV": 0.26, "interface_dipole_eV": 0.26}, "definitions": {"electron_barrier_eV": "The substrate's conduction edge less the Fermi level.", "hole_barrier_eV": "The Fermi level less the substrate's valence edge.", "work_of_separation_J_per_m2": "The energy to part the interface into two relaxed slabs, with the film still strained.", "shortest_distance_across_A": "The shortest distance between an atom of the substrate and one of the film.", "interface_dipole_eV": "How far joining raises the film's levels against the substrate's, from where a common vacuum level puts them.", "standard_errors": "Rough allowances for tied endings, a field in a slab, charge in r²SCAN's bands or a semimetal's gap on the k-mesh. They aren't statistical, and leave out the method's own error."}, "search": ["the learned potential PET-MAD, with D3's dispersion, relaxed 32 placings, and has a work of separation of 1.15 J/m² for this one", "InSb ends, before relaxing and in one cell of its face, in InSb, InSb at 2.3 Å", "YSi ends, before relaxing and in one cell of its face, in YSi, YSi at 0.9 Å, YSi at 2.8 Å"], "other_endings": [], "bonding": "shortest distance across 2.66 Å (Si–In, the film's atom first); contacts within 1.17 times their covalent radii and 0.7 Å of both atoms' shortest: Si–In 1.7 per nm² at 2.66 Å, Si–Sb 1.7 per nm² at 2.80 Å, Y–Sb 6.6 per nm² at 3.04–3.51 Å, Y–In 3.3 per nm² at 3.20–3.27 Å", "structure": {"cell_A": [[0.0, 6.528, 0.0], [-9.231, 0.0, 0.0], [0.0, 0.0, 50.4]], "symbols": "In Sb In Sb In Sb In Sb In Sb In Sb In Sb In Sb In Sb In Sb In Sb In Sb In Sb In Sb In Sb In Sb In Sb In Sb In Sb In Sb Si Y Y Si Si Y Y Si Si Y Y Si Si Y Y Si Si Y Y Si Si Y Y Si Si Y Y Si Si Y Y Si Si Y Y Si Si Y Y Si", "substrate_atoms": 40, "positions_from_the_learned_potential_A": [[-2.31, 3.73, 8.35], [-4.62, 5.1, 7.53], [-4.61, 6.47, 10.03], [-2.3, 1.58, 10.13], [-2.31, 3.26, 12.4], [-4.62, 4.9, 12.4], [-4.62, 0.0, 14.71], [-2.31, 1.63, 14.71], [-2.31, 3.26, 17.02], [-4.62, 4.9, 17.02], [-4.62, 0.0, 19.32], [-2.31, 1.63, 19.32], [-2.31, 3.26, 21.63], [-4.62, 4.9, 21.63], [-4.62, 0.0, 23.94], [-2.31, 1.63, 23.94], [-2.28, 3.34, 26.16], [-4.64, 4.86, 26.23], [-4.54, 0.06, 28.43], [-2.25, 2.02, 28.69], [-6.93, 3.73, 8.35], [-9.23, 5.1, 7.53], [-9.22, 6.47, 10.03], [-6.92, 1.58, 10.13], [-6.92, 3.26, 12.4], [0.0, 4.9, 12.4], [0.0, 0.0, 14.71], [-6.92, 1.63, 14.71], [-6.92, 3.26, 17.02], [0.0, 4.9, 17.02], [0.0, 0.0, 19.32], [-6.92, 1.63, 19.32], [-6.92, 3.26, 21.63], [0.0, 4.9, 21.63], [0.0, 0.0, 23.94], [-6.92, 1.63, 23.94], [-7.0, 3.25, 26.26], [-0.01, 4.95, 26.26], [-0.02, 6.4, 28.71], [-6.89, 1.59, 28.56], [-7.81, 2.75, 42.87], [-1.32, 1.6, 42.64], [-5.1, 1.6, 42.0], [-7.84, 0.55, 41.94], [-0.3, 0.72, 40.07], [-7.63, 2.87, 39.89], [-6.72, 6.16, 39.27], [-4.81, 1.78, 39.09], [-6.52, 2.0, 37.32], [-9.23, 0.88, 37.14], [-8.32, 4.17, 36.51], [-6.42, 6.31, 36.33], [-8.12, 6.53, 34.55], [-6.23, 2.15, 34.38], [-0.7, 2.15, 33.78], [-8.02, 4.32, 33.56], [-5.08, 1.24, 31.83], [-7.83, 0.19, 31.55], [-6.98, 3.45, 30.95], [-0.43, 2.35, 30.9], [-3.19, 6.01, 42.87], [-5.93, 4.86, 42.64], [-0.49, 4.86, 42.0], [-3.22, 3.81, 41.94], [-4.92, 3.98, 40.07], [-3.01, 6.14, 39.89], [-2.11, 2.9, 39.27], [-0.2, 5.04, 39.09], [-1.9, 5.27, 37.32], [-4.61, 4.14, 37.14], [-3.7, 0.9, 36.51], [-1.8, 3.05, 36.33], [-3.51, 3.27, 34.55], [-1.6, 5.41, 34.39], [-5.31, 5.43, 33.76], [-3.41, 1.06, 33.6], [-0.49, 4.52, 31.8], [-3.19, 3.38, 31.57], [-2.33, 0.15, 31.04], [-5.03, 5.57, 30.86]], "relaxed_positions_A": [[-2.31, 3.73, 8.35], [-4.62, 5.1, 7.53], [-4.61, 6.47, 10.03], [-2.3, 1.58, 10.13], [-2.31, 3.26, 12.4], [-4.62, 4.9, 12.4], [-4.62, 0.0, 14.71], [-2.31, 1.63, 14.71], [-2.31, 3.26, 17.02], [-4.62, 4.9, 17.02], [-4.62, 0.0, 19.32], [-2.31, 1.63, 19.32], [-2.31, 3.26, 21.63], [-4.62, 4.9, 21.63], [-4.62, 0.0, 23.94], [-2.31, 1.63, 23.94], [-2.25, 3.35, 26.17], [-4.6, 4.89, 26.24], [-4.6, 0.08, 28.49], [-2.28, 2.14, 28.78], [-6.93, 3.73, 8.35], [-9.23, 5.1, 7.53], [-9.22, 6.47, 10.03], [-6.92, 1.58, 10.13], [-6.92, 3.26, 12.4], [0.0, 4.9, 12.4], [0.0, 0.0, 14.71], [-6.92, 1.63, 14.71], [-6.92, 3.26, 17.02], [0.0, 4.9, 17.02], [0.0, 0.0, 19.32], [-6.92, 1.63, 19.32], [-6.92, 3.26, 21.63], [0.0, 4.9, 21.63], [0.0, 0.0, 23.94], [-6.92, 1.63, 23.94], [-6.96, 3.3, 26.24], [0.0, 4.98, 26.27], [-0.07, 6.43, 28.72], [-6.96, 1.63, 28.51], [-7.77, 2.71, 42.92], [-1.29, 1.56, 42.69], [-5.07, 1.56, 42.05], [-7.81, 0.51, 41.99], [-0.27, 0.68, 40.12], [-7.59, 2.84, 39.95], [-6.69, 6.13, 39.33], [-4.78, 1.74, 39.14], [-6.48, 1.97, 37.38], [-9.2, 0.84, 37.19], [-8.29, 4.13, 36.57], [-6.39, 6.28, 36.38], [-8.11, 6.48, 34.58], [-6.21, 2.1, 34.42], [-0.7, 2.11, 33.79], [-8.01, 4.26, 33.6], [-5.09, 1.19, 31.88], [-7.83, 0.12, 31.56], [-6.97, 3.38, 30.99], [-0.45, 2.29, 30.9], [-3.16, 5.97, 42.92], [-5.9, 4.83, 42.69], [-0.45, 4.83, 42.05], [-3.19, 3.77, 41.99], [-4.88, 3.95, 40.12], [-2.98, 6.1, 39.95], [-2.08, 2.86, 39.33], [-0.16, 5.0, 39.14], [-1.87, 5.23, 37.38], [-4.58, 4.11, 37.19], [-3.67, 0.87, 36.57], [-1.77, 3.01, 36.38], [-3.49, 3.22, 34.59], [-1.58, 5.35, 34.43], [-5.3, 5.38, 33.8], [-3.39, 0.99, 33.64], [-0.48, 4.47, 31.82], [-3.22, 3.33, 31.64], [-2.35, 0.08, 31.06], [-5.06, 5.53, 30.88]], "largest_force_eV_per_A": 0.046}, "notes_on_the_results": {"warnings": ["r²SCAN inverts InSb's bands, at least with spin–orbit coupling, so its shifts are those of its p and s levels at Γ, which were told apart once beforehand. Its edges are less sure for that.", "The Fermi level has reached r²SCAN's own conduction band, whose carriers hold it back, so the barriers are less sure. The edges are read just behind the relaxed atoms.", "A negative barrier's size isn't reliable, since the edges were corrected after the charge had settled, and the k-mesh misses the band's extremum. It means that there is little or no barrier, and that the other is about the gap."]}, "run_times": ["structure search with the learned potential PET-MAD and D3 (80 atoms): 100 s on 16 vCPUs (AMD EPYC).", "r²SCAN+rVV10 potentials and edges of a bulk crystal in our DFT code (2 atoms): 5 s on 16 vCPUs (AMD EPYC).", "HSE06 band edges of a bulk crystal in our DFT code (2 atoms): 6 s on 16 vCPUs (AMD EPYC).", "r²SCAN+rVV10 relaxation of a slab in our DFT code, 3 runs (40 to 80 atoms): 43 to 371 s each on 16 vCPUs (Intel Xeon).", "r²SCAN+rVV10 single point of a slab in our DFT code, 3 runs (40 to 80 atoms): 62 to 270 s each on 16 vCPUs (Intel Xeon)."]}